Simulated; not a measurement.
{"material": "C2/m CuNbO₃(110) on P2₁2₁2₁ Rb₂S₅(001)", "family": "junctions of semiconductors and insulators", "design": {"substrate": "Rb2S5", "film": "CuNbO3", "fit": 1}, "method": "One abrupt interface between two stoichiometric slabs in vacuum, at 0 K, with the film strained to the substrate. Indices are on the axes of each space group's standard setting. Each crystal was relaxed beforehand in r²SCAN+rVV10 in VASP. The learned potential PET-MAD ranked its faces and endings, and with D3 chose the arrangement, and but for magnetic metals and some other magnets set the film's thinning and inner displacements and each slab's far face, which DFT holds as they are. r²SCAN+rVV10 in our DFT code (PAW, 480 eV, dipole correction) relaxed up to 6 Å on each side of the interface, and the same atoms of each slab alone, for up to three pairs of endings. The values are those of the pair with the highest work of separation less the cost of its two cuts, which is the potential's less what the bare slabs gain in DFT. Band edges are those of the unstrained bulk crystals in HSE06, plus any spin–orbit shift from r²SCAN in VASP, lined up by the atoms' potentials in each slab's middle, and followed to the interface along any field there.", "check_against_measurements": {"summary": "The valence offsets were compared with published measurements on 103 pairs, whatever face was measured, and the conduction offsets on 40, many of them derived from measured gaps. They were 0.91 and 0.93 eV off (root mean square). Half of the valence offsets were within 0.38 eV, but 19 missed by over 1 eV, and the worst by 3.9 eV. Sorted afterwards, those with a face that is said to be made neutral by a partly filled plane, or with a warning of a field, did no better than predicting no change, and those with a gap of over 6 eV were about 1.2 eV off. The work and the dipole are unchecked. About a fifth of the library was added after this comparison: most of its magnets, ordered alloys and semimetals, every crystal of over 24 atoms, and those with Pr, Nd or a noble gas.", "properties": {"valence offset": {"bar": "missed, with a mean error in a change of 0.92 eV, against a bar of 0.35 and 1.76 for predicting no change", "least_change_taken_as_resolved": "0.95 eV"}, "conduction offset": {"bar": "missed, with a mean error in a change of 0.70 eV, against a bar of 0.35 and 1.42 for predicting no change", "least_change_taken_as_resolved": "0.95 eV"}}}, "warnings": ["Only those faces of Rb₂S₅ that have small cells were tried, so it may have one of lower energy.", "Nothing tests how far the two crystals would react in time, or whether this interface could be grown. Other faces, endings or oxygen contents can give very different values."], "substrate": {"formula": "Rb2S5", "space_group": "P2_12_12_1", "lattice_lengths_A": [6.56, 6.819, 17.492], "face": "(001)", "cells_in_the_ending": 1, "outer_planes_before_relaxing": "S, RbS₂ at 0.7 Å, S at 1.2 Å, RbS at 3.1 Å", "on_the_relaxed_bare_face": "each element's outermost atom lies at a depth of 0.0 Å for S and 0.5 Å for Rb", "hse06_gap_eV": 2.76, "r2scan_rvv10_gap_without_spin_orbit_coupling_eV": 1.99, "spin_orbit_coupling_included": true, "bare_ionisation_energy_eV": 5.16, "bare_electron_affinity_eV": 2.4}, "film": {"formula": "CuNbO3", "space_group": "C2/m", "lattice_lengths_A": [9.458, 8.445, 6.685], "face": "(110)", "cells_in_the_ending": 1, "outer_planes_before_relaxing": "O, O at 0.9 Å, CuNbO at 1.4 Å, NbO at 1.7 Å", "on_the_relaxed_bare_face": "each element's outermost atom lies at a depth of 0.0 Å for O, 1.5 Å for Nb and 1.7 Å for Cu", "note": "The lattice lengths are the unstrained crystal's, and the bare levels the strained film's.", "hse06_gap_eV": 2.24, "r2scan_rvv10_gap_without_spin_orbit_coupling_eV": 1.28, "spin_orbit_coupling_included": true, "bare_ionisation_energy_eV": 7.06, "bare_electron_affinity_eV": 4.82}, "fit": "1 cell of CuNbO₃(110) on 1 of Rb₂S₅(001), with [1-10] along [100], in 44.7 Å² and 122 atoms; the film is strained by +4.3% and +1.2% in the plane and −3.2% along its normal", "values": {"valence_offset_eV": -0.2, "conduction_offset_eV": -0.71, "work_of_separation_J_per_m2": 0.67, "shortest_distance_across_A": 2.67, "interface_dipole_eV": 1.71, "alignment": "staggered (type II), with the lower conduction edge in CuNbO₃ and the higher valence edge in Rb₂S₅"}, "standard_errors": {}, "definitions": {"valence_offset_eV": "The film's valence edge less the substrate's.", "conduction_offset_eV": "The film's conduction edge less the substrate's.", "work_of_separation_J_per_m2": "The energy to part the interface into two relaxed slabs, with the film still strained.", "shortest_distance_across_A": "The shortest distance between an atom of the substrate and one of the film.", "interface_dipole_eV": "How far joining raises the film's levels against the substrate's, from where a common vacuum level puts them."}, "search": ["the learned potential PET-MAD, with D3's dispersion, relaxed 64 placings of 2 pairs of endings, and has a work of separation of 0.70 J/m² for this one", "Rb₂S₅ ends, before relaxing and in one cell of its face, in S, RbS₂ at 0.7 Å, S at 1.2 Å, RbS at 3.1 Å", "CuNbO₃ ends, before relaxing and in one cell of its face, in O, O at 0.9 Å, CuNbO at 1.4 Å, NbO at 1.7 Å"], "other_endings": ["in the same DFT with CuNbO₃ ending in O, CuO at 0.5 Å, CuNbO at 0.9 Å, NbO at 1.2 Å, which ranks 0.11 J/m² behind: valence offset −0.23 eV, conduction offset −0.75 eV, dipole +1.16 eV and work of separation 0.61 J/m², with a bare ionisation energy of 6.55 eV for CuNbO₃ and Nb–S nearest across (its joined cell's furthest atom, of Rb, moved 0.70 Å; less sure, for a field in a slab, states deep in a bare slab's gap and a rearranged bare slab)"], "bonding": "shortest distance across 2.67 Å (Nb–S, the film's atom first); contacts within 1.17 times their covalent radii and 0.7 Å of both atoms' shortest: Nb–S 2.2 per nm² at 2.67 Å, O–Rb 4.5 per nm² at 2.83–3.16 Å, Cu–Rb 2.2 per nm² at 3.28 Å", "structure": {"cell_A": [[6.56, 0.0, 0.0], [0.0, 6.819, 0.0], [0.0, 0.0, 64.0]], "symbols": "S Rb S S S S Rb Rb S S S S Rb S S Rb S S S S Rb Rb S S S S Rb S S Rb S S S S Rb Rb S S S S Rb S O O O Nb Cu O Nb Cu O O O O Cu Nb O Cu Nb O O O O O O Nb Cu O Nb Cu O O O O Cu Nb O Cu Nb O O O O O O Nb Cu O Nb Cu O O O O Cu Nb O Cu Nb O O O O O O Nb Cu O Nb Cu O O O O Cu Nb O Cu Nb O O O", "substrate_atoms": 42, "positions_from_the_learned_potential_A": [[6.14, 2.66, 7.17], [2.84, 5.05, 7.73], [2.95, 1.65, 7.75], [4.92, 1.19, 7.97], [6.14, 4.34, 8.45], [0.66, 4.0, 10.15], [0.78, 0.57, 10.31], [4.06, 2.84, 10.83], [3.9, 6.25, 11.04], [2.83, 5.95, 12.76], [1.69, 2.27, 13.21], [6.28, 1.7, 13.3], [6.06, 5.13, 13.43], [2.92, 0.79, 14.0], [3.64, 4.2, 15.91], [0.5, 1.72, 16.48], [0.28, 5.11, 16.61], [4.87, 5.68, 16.7], [3.73, 2.54, 17.16], [2.68, 2.86, 18.88], [2.5, 6.27, 19.08], [5.78, 3.96, 19.58], [5.96, 0.55, 19.78], [0.45, 0.87, 21.5], [1.59, 4.55, 21.96], [3.56, 5.11, 22.05], [3.78, 1.69, 22.18], [0.36, 6.03, 22.75], [6.2, 2.62, 24.66], [2.78, 5.1, 25.23], [3.0, 1.7, 25.36], [4.97, 1.14, 25.45], [6.11, 4.28, 25.9], [0.6, 3.98, 27.64], [0.78, 0.59, 27.75], [4.08, 2.89, 28.45], [3.9, 6.26, 28.36], [2.67, 5.75, 29.93], [1.8, 2.1, 30.78], [6.42, 2.09, 31.45], [5.86, 5.49, 31.11], [2.83, 0.41, 31.36], [3.34, 2.28, 56.83], [0.11, 6.23, 55.68], [2.57, 4.73, 55.49], [0.59, 4.61, 55.06], [0.85, 0.97, 55.15], [5.51, 3.65, 55.38], [3.64, 2.97, 55.3], [3.27, 6.37, 54.84], [1.53, 2.6, 54.63], [4.05, 1.2, 54.33], [0.73, 4.72, 53.2], [3.42, 3.29, 53.0], [1.61, 6.25, 52.63], [1.47, 2.7, 52.57], [6.22, 2.1, 52.59], [4.02, 4.93, 52.45], [4.45, 1.41, 52.36], [2.31, 1.07, 52.12], [4.76, 6.5, 51.98], [1.57, 3.6, 50.95], [4.29, 2.19, 50.57], [1.04, 6.25, 49.74], [3.54, 4.76, 49.35], [1.45, 4.57, 49.26], [1.74, 0.97, 49.11], [6.22, 3.75, 49.01], [4.49, 3.08, 48.93], [4.18, 6.4, 48.69], [2.36, 2.59, 48.5], [4.93, 1.21, 48.14], [1.67, 4.73, 47.28], [4.23, 3.35, 46.92], [2.41, 6.36, 46.72], [2.1, 2.86, 46.49], [0.37, 2.19, 46.41], [4.86, 4.96, 46.3], [5.14, 1.37, 46.17], [3.05, 1.18, 46.07], [5.56, 6.51, 45.68], [2.31, 3.75, 44.85], [5.02, 2.35, 44.48], [1.77, 6.41, 43.64], [4.28, 4.91, 43.25], [2.19, 4.72, 43.16], [2.48, 1.12, 43.01], [0.4, 3.91, 42.91], [5.22, 3.23, 42.84], [4.92, 6.55, 42.59], [3.1, 2.74, 42.41], [5.67, 1.36, 42.05], [2.4, 4.88, 41.19], [4.97, 3.51, 40.82], [3.15, 6.51, 40.63], [2.84, 3.02, 40.39], [1.1, 2.34, 40.31], [5.59, 5.12, 40.2], [5.87, 1.52, 40.07], [3.79, 1.34, 39.97], [6.29, 6.66, 39.58], [3.05, 3.91, 38.76], [5.76, 2.5, 38.38], [2.58, 6.44, 37.36], [5.03, 5.02, 37.12], [2.91, 4.7, 36.98], [3.29, 1.19, 36.83], [1.11, 4.0, 36.74], [5.9, 3.33, 36.73], [5.69, 6.66, 36.55], [3.88, 2.84, 36.29], [6.47, 1.45, 35.98], [3.22, 4.94, 34.98], [5.76, 3.54, 34.65], [3.96, 6.6, 34.49], [3.66, 3.19, 34.05], [1.84, 2.48, 33.97], [6.48, 5.18, 34.33], [0.13, 1.59, 34.04], [4.63, 1.41, 33.84], [0.6, 6.7, 33.67], [3.98, 3.89, 32.49]], "relaxed_positions_A": [[6.14, 2.66, 7.17], [2.84, 5.05, 7.73], [2.95, 1.65, 7.75], [4.92, 1.19, 7.97], [6.14, 4.34, 8.45], [0.66, 4.0, 10.15], [0.78, 0.57, 10.31], [4.06, 2.84, 10.83], [3.9, 6.25, 11.04], [2.83, 5.95, 12.76], [1.69, 2.27, 13.21], [6.28, 1.7, 13.3], [6.06, 5.13, 13.43], [2.92, 0.79, 14.0], [3.64, 4.2, 15.91], [0.5, 1.72, 16.48], [0.28, 5.11, 16.61], [4.87, 5.68, 16.7], [3.73, 2.54, 17.16], [2.68, 2.86, 18.88], [2.5, 6.27, 19.08], [5.78, 3.96, 19.58], [5.96, 0.55, 19.78], [0.45, 0.87, 21.5], [1.59, 4.55, 21.96], [3.56, 5.11, 22.05], [3.78, 1.69, 22.18], [0.36, 6.03, 22.75], [6.2, 2.62, 24.66], [2.78, 5.1, 25.23], [3.0, 1.7, 25.36], [4.97, 1.14, 25.45], [6.11, 4.28, 25.9], [0.58, 3.96, 27.66], [0.79, 0.58, 27.74], [4.07, 2.89, 28.43], [3.9, 6.29, 28.34], [2.66, 5.73, 29.89], [1.82, 2.07, 30.8], [6.41, 2.08, 31.42], [5.88, 5.48, 31.09], [2.8, 0.34, 31.38], [3.36, 2.28, 56.84], [0.13, 6.23, 55.69], [2.59, 4.73, 55.5], [0.61, 4.61, 55.07], [0.87, 0.97, 55.16], [5.53, 3.65, 55.39], [3.67, 2.97, 55.31], [3.29, 6.37, 54.85], [1.55, 2.6, 54.64], [4.07, 1.2, 54.34], [0.75, 4.72, 53.21], [3.44, 3.29, 53.01], [1.63, 6.25, 52.64], [1.49, 2.7, 52.58], [6.24, 2.1, 52.6], [4.05, 4.93, 52.46], [4.47, 1.41, 52.37], [2.33, 1.07, 52.13], [4.78, 6.5, 51.99], [1.59, 3.6, 50.96], [4.31, 2.19, 50.58], [1.06, 6.25, 49.75], [3.56, 4.76, 49.36], [1.47, 4.57, 49.27], [1.76, 0.97, 49.12], [6.24, 3.75, 49.02], [4.51, 3.08, 48.94], [4.2, 6.39, 48.7], [2.38, 2.59, 48.51], [4.95, 1.21, 48.15], [1.69, 4.73, 47.29], [4.25, 3.35, 46.93], [2.43, 6.36, 46.73], [2.12, 2.86, 46.5], [0.39, 2.19, 46.42], [4.88, 4.96, 46.31], [5.16, 1.37, 46.18], [3.08, 1.18, 46.08], [5.58, 6.51, 45.69], [2.33, 3.75, 44.86], [5.04, 2.35, 44.49], [1.8, 6.41, 43.65], [4.3, 4.91, 43.27], [2.21, 4.72, 43.17], [2.5, 1.12, 43.02], [0.42, 3.91, 42.93], [5.24, 3.23, 42.85], [4.94, 6.55, 42.6], [3.12, 2.74, 42.42], [5.69, 1.36, 42.06], [2.42, 4.88, 41.2], [4.99, 3.51, 40.83], [3.17, 6.51, 40.64], [2.86, 3.01, 40.4], [1.13, 2.34, 40.32], [5.61, 5.11, 40.21], [5.89, 1.52, 40.08], [3.81, 1.33, 39.98], [6.31, 6.66, 39.59], [3.07, 3.9, 38.77], [5.78, 2.5, 38.39], [2.61, 6.43, 37.34], [5.04, 5.01, 37.12], [2.92, 4.69, 36.98], [3.28, 1.19, 36.82], [1.12, 4.0, 36.73], [5.91, 3.32, 36.73], [5.68, 6.66, 36.53], [3.88, 2.84, 36.29], [6.46, 1.45, 35.98], [3.24, 4.95, 34.98], [5.77, 3.55, 34.65], [3.98, 6.61, 34.5], [3.66, 3.2, 34.04], [1.83, 2.5, 33.97], [6.46, 5.2, 34.3], [0.12, 1.61, 34.04], [4.63, 1.42, 33.82], [0.6, 6.73, 33.7], [3.99, 3.92, 32.49]], "largest_force_eV_per_A": 0.046}, "run_times": ["structure search with the learned potential PET-MAD and D3 (122 atoms): 345 s on 16 vCPUs (AMD EPYC).", "r²SCAN+rVV10 potentials and edges of a bulk crystal in our DFT code, 2 runs (20 to 28 atoms): 16 to 20 s each on 16 vCPUs (AMD EPYC, Intel Xeon).", "HSE06 band edges of a bulk crystal in our DFT code, 2 runs (20 to 28 atoms): 8 to 35 s each on 60 vCPUs (AMD EPYC, Intel Xeon).", "r²SCAN+rVV10 relaxation of a slab in our DFT code, 5 runs (42 to 122 atoms): 79 to 564 s each on 16 vCPUs (AMD EPYC, Intel Xeon).", "r²SCAN+rVV10 single point of a slab in our DFT code, 5 runs (42 to 122 atoms): 35 to 188 s each on 16 vCPUs (AMD EPYC, Intel Xeon)."]}